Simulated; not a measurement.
{"series": "The (10-11) films of Ti (hcp) with both faces ending in Ti that, as cut, lies 0.37 Å above the next layer", "what_changes": "the thickness", "about": "These values are gathered from the members' own records, and the series may have further members that aren't given here. A pair of members is compared in the methods that have both. The methods disagree on it if two put it in opposite orders, each by more than any stated margin, and it's otherwise too close to tell if one is within that margin. Signs are counted likewise. A percentage is null where the mean size is within the margin. Agreement between methods doesn't show that they're right.", "quantities": [{"quantity": "the ballistic conductance per area along [1-210], in 1/(fΩ m²)", "methods_and_checks": ["Plane-wave DFT in VASP, for perfect, free-standing cuts through the crystal, relaxed in r²SCAN in their shortest repeat, and scaled to each other method's lattice. Sizes are nominal. The ballistic conductance counts the open channels at 300 K, and isn't a resistivity. It hasn't been checked against measurements."], "members": [{"member": "0.45 nm, of Ti4", "note": "It has moments in r²SCAN, unlike the bulk in these runs. r²SCAN tends to overestimate a metal's moments, so they may be too large or spurious. In r²SCAN, PBEsol and RPBE the conductance changes by over half within 0.1 eV of the chemical potential, so a small error in the levels would move it much.", "r²SCAN": 0.0521, "PBEsol": 0.263, "RPBE": 0.0877}, {"member": "0.67 nm, of Ti6", "note": "It has moments in r²SCAN, unlike the bulk in these runs. r²SCAN tends to overestimate a metal's moments, so they may be too large or spurious. The methods differ by over half on the largest moment, which is part of their spread. In r²SCAN the conductance changes by over half within 0.1 eV of the chemical potential, so a small error in the levels would move it much.", "r²SCAN": 0.564, "PBEsol": 0.549, "RPBE": 0.616}, {"member": "1.11 nm, of Ti10", "note": "It has moments in r²SCAN, unlike the bulk in these runs. r²SCAN tends to overestimate a metal's moments, so they may be too large or spurious. The methods differ by over half on the largest moment, which is part of their spread.", "r²SCAN": 0.46, "PBEsol": 0.59, "RPBE": 0.532}, {"member": "1.78 nm, of Ti16", "note": "It has moments in r²SCAN, unlike the bulk in these runs. r²SCAN tends to overestimate a metal's moments, so they may be too large or spurious. The methods differ by over half on the largest moment, which is part of their spread.", "r²SCAN": 0.497, "PBEsol": 0.612, "RPBE": 0.53}, {"member": "2.90 nm, of Ti26", "note": "It has moments in r²SCAN, unlike the bulk in these runs. r²SCAN tends to overestimate a metal's moments, so they may be too large or spurious. The methods differ by over half on the largest moment, which is part of their spread.", "r²SCAN": 0.529, "PBEsol": 0.594, "RPBE": 0.548}], "agreement": {"margin": 0.02, "all methods": {"on_each_member's_sign": {"agree": 5, "disagree": 0}, "on_each_pair's_order": {"agree": 4, "disagree": 3, "too_close_to_tell": 3}}, "PBEsol against r²SCAN": {"on_each_member's_sign": {"agree": 5, "disagree": 0}, "on_each_pair's_order": {"agree": 5, "disagree": 3, "too_close_to_tell": 2}, "mean_difference": 0.101, "mean_absolute_difference_as_percent_of_the_mean_size": 25.5, "mean_absolute_difference_in_changes_between_members_as_percent_of_their_mean_size": 47.3}, "RPBE against r²SCAN": {"on_each_member's_sign": {"agree": 5, "disagree": 0}, "on_each_pair's_order": {"agree": 7, "disagree": 0, "too_close_to_tell": 3}, "mean_difference": 0.0423, "mean_absolute_difference_as_percent_of_the_mean_size": 10.1, "mean_absolute_difference_in_changes_between_members_as_percent_of_their_mean_size": 11.4}}}, {"quantity": "the ballistic conductance per area along [11-2-3], in 1/(fΩ m²)", "methods_and_checks": ["Plane-wave DFT in VASP, for perfect, free-standing cuts through the crystal, relaxed in r²SCAN in their shortest repeat, and scaled to each other method's lattice. Sizes are nominal. The ballistic conductance counts the open channels at 300 K, and isn't a resistivity. It hasn't been checked against measurements."], "members": [{"member": "0.45 nm, of Ti4", "note": "It has moments in r²SCAN, unlike the bulk in these runs. r²SCAN tends to overestimate a metal's moments, so they may be too large or spurious. In r²SCAN, PBEsol and RPBE the conductance changes by over half within 0.1 eV of the chemical potential, so a small error in the levels would move it much.", "r²SCAN": 0.104, "PBEsol": 0.327, "RPBE": 0.136}, {"member": "0.67 nm, of Ti6", "note": "It has moments in r²SCAN, unlike the bulk in these runs. r²SCAN tends to overestimate a metal's moments, so they may be too large or spurious. The methods differ by over half on the largest moment, which is part of their spread. In r²SCAN the conductance changes by over half within 0.1 eV of the chemical potential, so a small error in the levels would move it much.", "r²SCAN": 0.238, "PBEsol": 0.441, "RPBE": 0.319}, {"member": "1.11 nm, of Ti10", "note": "It has moments in r²SCAN, unlike the bulk in these runs. r²SCAN tends to overestimate a metal's moments, so they may be too large or spurious. The methods differ by over half on the largest moment, which is part of their spread.", "r²SCAN": 0.23, "PBEsol": 0.299, "RPBE": 0.259}, {"member": "1.78 nm, of Ti16", "note": "It has moments in r²SCAN, unlike the bulk in these runs. r²SCAN tends to overestimate a metal's moments, so they may be too large or spurious. The methods differ by over half on the largest moment, which is part of their spread.", "r²SCAN": 0.351, "PBEsol": 0.412, "RPBE": 0.356}, {"member": "2.90 nm, of Ti26", "note": "It has moments in r²SCAN, unlike the bulk in these runs. r²SCAN tends to overestimate a metal's moments, so they may be too large or spurious. The methods differ by over half on the largest moment, which is part of their spread.", "r²SCAN": 0.43, "PBEsol": 0.449, "RPBE": 0.426}], "agreement": {"margin": 0.02, "all methods": {"on_each_member's_sign": {"agree": 5, "disagree": 0}, "on_each_pair's_order": {"agree": 6, "disagree": 2, "too_close_to_tell": 2}}, "PBEsol against r²SCAN": {"on_each_member's_sign": {"agree": 5, "disagree": 0}, "on_each_pair's_order": {"agree": 6, "disagree": 2, "too_close_to_tell": 2}, "mean_difference": 0.115, "mean_absolute_difference_as_percent_of_the_mean_size": 42.5, "mean_absolute_difference_in_changes_between_members_as_percent_of_their_mean_size": 71.2}, "RPBE against r²SCAN": {"on_each_member's_sign": {"agree": 5, "disagree": 0}, "on_each_pair's_order": {"agree": 9, "disagree": 0, "too_close_to_tell": 1}, "mean_difference": 0.0286, "mean_absolute_difference_as_percent_of_the_mean_size": 11.2, "mean_absolute_difference_in_changes_between_members_as_percent_of_their_mean_size": 25.5}}}, {"quantity": "the excess energy over the bulk and any surplus element, for the nominal surface, as a mean of both faces, in J/m²", "methods_and_checks": ["Plane-wave DFT in VASP, for perfect, free-standing cuts through the crystal, relaxed in r²SCAN in their shortest repeat, and scaled to each other method's lattice. Sizes are nominal. The ballistic conductance counts the open channels at 300 K, and isn't a resistivity. It hasn't been checked against measurements."], "members": [{"member": "0.45 nm, of Ti4", "note": "It has moments in r²SCAN, unlike the bulk in these runs. r²SCAN tends to overestimate a metal's moments, so they may be too large or spurious. In r²SCAN, PBEsol and RPBE the conductance changes by over half within 0.1 eV of the chemical potential, so a small error in the levels would move it much.", "r²SCAN": 1.76, "PBEsol": 1.9, "RPBE": 1.57}, {"member": "0.67 nm, of Ti6", "note": "It has moments in r²SCAN, unlike the bulk in these runs. r²SCAN tends to overestimate a metal's moments, so they may be too large or spurious. The methods differ by over half on the largest moment, which is part of their spread. In r²SCAN the conductance changes by over half within 0.1 eV of the chemical potential, so a small error in the levels would move it much.", "r²SCAN": 1.99, "PBEsol": 2.14, "RPBE": 1.79}, {"member": "1.11 nm, of Ti10", "note": "It has moments in r²SCAN, unlike the bulk in these runs. r²SCAN tends to overestimate a metal's moments, so they may be too large or spurious. The methods differ by over half on the largest moment, which is part of their spread.", "r²SCAN": 1.97, "PBEsol": 2.13, "RPBE": 1.77}, {"member": "1.78 nm, of Ti16", "note": "It has moments in r²SCAN, unlike the bulk in these runs. r²SCAN tends to overestimate a metal's moments, so they may be too large or spurious. The methods differ by over half on the largest moment, which is part of their spread.", "r²SCAN": 1.96, "PBEsol": 2.12, "RPBE": 1.76}, {"member": "2.90 nm, of Ti26", "note": "It has moments in r²SCAN, unlike the bulk in these runs. r²SCAN tends to overestimate a metal's moments, so they may be too large or spurious. The methods differ by over half on the largest moment, which is part of their spread.", "r²SCAN": 1.96, "PBEsol": 2.12, "RPBE": 1.76}], "agreement": {"margin": 0.03, "all methods": {"on_each_member's_sign": {"agree": 5, "disagree": 0}, "on_each_pair's_order": {"agree": 4, "disagree": 0, "too_close_to_tell": 6}}, "PBEsol against r²SCAN": {"on_each_member's_sign": {"agree": 5, "disagree": 0}, "on_each_pair's_order": {"agree": 4, "disagree": 0, "too_close_to_tell": 6}, "mean_difference": 0.154, "mean_absolute_difference_as_percent_of_the_mean_size": 8.0, "mean_absolute_difference_in_changes_between_members_as_percent_of_their_mean_size": 10.6}, "RPBE against r²SCAN": {"on_each_member's_sign": {"agree": 5, "disagree": 0}, "on_each_pair's_order": {"agree": 4, "disagree": 0, "too_close_to_tell": 6}, "mean_difference": -0.198, "mean_absolute_difference_as_percent_of_the_mean_size": 10.3, "mean_absolute_difference_in_changes_between_members_as_percent_of_their_mean_size": 4.3}}}]}